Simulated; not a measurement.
{"series": "Clusters of 4 atoms on bare wurtzite ZnO(10-10)", "what_changes": "the metal", "about": "These values are gathered from the members' own records, and the series may have further members that aren't given here. A pair of members is compared in the methods that have both. The methods disagree on it if two put it in opposite orders, each by more than any stated margin, and it's otherwise too close to tell if one is within that margin. Signs are counted likewise. A percentage is null where the mean size is within the margin. Agreement between methods doesn't show that they're right.", "quantities": [{"quantity": "heaped less flat, for the whole cluster (positive if flat is lower), in eV", "methods_and_checks": ["Slab DFT in our DFT code, on the lowest flat and heaped clusters that a search with learned potentials and DFT found. Each semilocal method relaxed those, and any hybrid's or VASP's values are single points. A positive binding is a gain. One that breaks or much stretches a bond of the slab counts as reacted, and is used only where no other was found, or where most clusters react. A cluster is heaped if an atom sits on top of others, or stands over 1.2 Å above one and clearly further from the slab, so an upright one counts. Any other is called flat, and can be tilted, puckered or even three-dimensional. Either may be a saddle. This method missed our own marks against measurements. In r²SCAN+rVV10, dimers' binding on metals had a median error of 47% (0.09 eV; always guessing the measured median gives 34%), too strong in 6 of 14, with the right sign in 10 of 11 changes over 0.1 eV. Lone atoms' binding, nearly all on metals, had a median error of 26% (0.53 eV; always guessing the measured median gives 15%), too strong in 21 of 26, with the right sign in 48 of 62 changes over 0.1 eV. Whether the flat cluster of six is the lower gave the observed wetting in 50 of 59 pairs, and wrongly said 'wets' in 9 and 'does not wet' in 0, while guessing that metals alone are wetted gets 50. No nitride, silica or passivated face was among these. The search can miss a form's lowest cluster, and the slab, its mesh or a sheet's cell can be too small. A search of twice the effort from another seed, on 25 random pairs whose surface mostly stays intact, ended over 0.1 eV lower for 8 of 129 structures and as much higher for 1 (by at most 1.2 eV, or 11% of that one's binding against free atoms). It found 6 forms that the first hadn't, and missed 3. With a denser mesh (and a metal one layer thicker) or a wider sheet, the binding per atom of 12 clusters of four against free atoms moved by at most 0.09 eV (2%). Heaped less flat moved by at most 0.11 eV (10% of its mean size), but for one case whose new search missed the lowest heap, by 2.0 eV."], "members": [{"member": "Ag", "r²SCAN+rVV10": 0.67, "PBEsol": 0.5, "rev-vdW-DF2": 0.42, "HSE06+D3(BJ)": 0.47}, {"member": "Au", "note": "Its own record lists doubts.", "r²SCAN+rVV10": 0.24, "PBEsol": 0.12, "rev-vdW-DF2": 0.08, "HSE06+D3(BJ)": 0.13}, {"member": "Bi", "r²SCAN+rVV10": 0.15, "PBEsol": -0.07, "rev-vdW-DF2": 0.13, "HSE06+D3(BJ)": 0.22}, {"member": "Co", "note": "Its flat form's atoms differ in height by 0.9 Å, so that form isn't a level layer. A reacted structure lies 0.5 eV lower in r²SCAN+rVV10. In PBEsol and rev-vdW-DF2 its lone adatom is another, from a wider search. Its own record lists doubts.", "r²SCAN+rVV10": 0.22, "PBEsol": 0.1, "rev-vdW-DF2": 0.05, "HSE06+D3(BJ)": 0.48}, {"member": "Cu", "note": "Its flat form's atoms differ in height by 1.0 Å, so that form isn't a level layer.", "r²SCAN+rVV10": 0.55, "PBEsol": 0.49, "rev-vdW-DF2": 0.39, "HSE06+D3(BJ)": 0.46}, {"member": "Fe", "note": "Its flat form's atoms differ in height by 1.0 Å, so that form isn't a level layer. In PBEsol and rev-vdW-DF2 its lone adatom is another, from a wider search. Its own record lists doubts.", "r²SCAN+rVV10": 0.29, "PBEsol": 0.02, "rev-vdW-DF2": 0.01, "HSE06+D3(BJ)": 0.64}, {"member": "In", "note": "Its own record lists doubts.", "r²SCAN+rVV10": 0.96, "PBEsol": 0.8, "rev-vdW-DF2": 0.86, "HSE06+D3(BJ)": 0.91}, {"member": "Ir", "note": "Its flat form's atoms differ in height by 1.2 Å, so that form isn't a level layer. A reacted structure lies 0.8 eV lower in r²SCAN+rVV10. Its own record lists doubts.", "r²SCAN+rVV10": 0.29, "PBEsol": 0.14, "rev-vdW-DF2": 0.24, "HSE06+D3(BJ)": 0.18}, {"member": "Mg", "note": "Its flat form's atoms differ in height by 1.4 Å, so that form isn't a level layer. A reacted structure lies 1.2 eV lower in r²SCAN+rVV10. Its own record lists doubts.", "r²SCAN+rVV10": 0.17, "PBEsol": 0.08, "rev-vdW-DF2": 0.21, "HSE06+D3(BJ)": 0.14}, {"member": "Mn", "note": "Its flat form's atoms differ in height by 1.1 Å, so that form isn't a level layer. A reacted structure lies 0.5 eV lower in r²SCAN+rVV10. Its own record lists doubts.", "r²SCAN+rVV10": -0.11, "PBEsol": -0.02, "rev-vdW-DF2": -0.04, "HSE06+D3(BJ)": -0.09}, {"member": "Nb", "note": "Its flat form's atoms differ in height by 1.1 Å, so that form isn't a level layer. A reacted structure lies 3.2 eV lower in r²SCAN+rVV10. Its own record lists doubts.", "r²SCAN+rVV10": 0.76, "PBEsol": 0.35, "rev-vdW-DF2": 0.55, "HSE06+D3(BJ)": 1.01}, {"member": "Ni", "note": "Its flat form's atoms differ in height by 0.9 Å, so that form isn't a level layer. Its own record lists doubts.", "r²SCAN+rVV10": 0.14, "PBEsol": 0.06, "HSE06+D3(BJ)": 0.59}, {"member": "Pd", "note": "Its flat form's atoms differ in height by 1.4 Å, so that form isn't a level layer. Its own record lists doubts.", "r²SCAN+rVV10": -0.29, "PBEsol": -0.18, "rev-vdW-DF2": -0.13, "HSE06+D3(BJ)": -0.21}, {"member": "Pt", "note": "Its flat form's atoms differ in height by 1.1 Å, so that form isn't a level layer. Its own record lists doubts.", "r²SCAN+rVV10": -0.14, "PBEsol": -0.03, "rev-vdW-DF2": 0.05, "HSE06+D3(BJ)": -0.21}, {"member": "Re", "note": "A reacted structure lies 2.9 eV lower in r²SCAN+rVV10. Its own record lists doubts.", "r²SCAN+rVV10": 0.73, "HSE06+D3(BJ)": 1.12}, {"member": "Rh", "note": "Its flat form's atoms differ in height by 1.2 Å, so that form isn't a level layer. Its own record lists doubts.", "r²SCAN+rVV10": -0.06, "PBEsol": -0.28, "rev-vdW-DF2": -0.16, "HSE06+D3(BJ)": -0.28}, {"member": "Ru", "note": "In PBEsol its lone adatom is another, from a wider search. Its own record lists doubts.", "r²SCAN+rVV10": 0.13, "PBEsol": 0.39, "rev-vdW-DF2": 0.49, "HSE06+D3(BJ)": -0.02}, {"member": "Sb", "note": "Its flat form's atoms differ in height by 1.0 Å, so that form isn't a level layer.", "r²SCAN+rVV10": 0.36, "PBEsol": 0.2, "rev-vdW-DF2": 0.32, "HSE06+D3(BJ)": 0.46}, {"member": "Sn", "note": "Its own record lists doubts.", "r²SCAN+rVV10": 0.81, "PBEsol": 0.67, "rev-vdW-DF2": 0.79, "HSE06+D3(BJ)": 0.77}, {"member": "W", "note": "A reacted structure lies 1.9 eV lower in r²SCAN+rVV10. Its own record lists doubts.", "r²SCAN+rVV10": 0.11, "PBEsol": -0.35, "rev-vdW-DF2": -0.26, "HSE06+D3(BJ)": 0.29}, {"member": "Zn", "note": "Its flat form's atoms differ in height by 1.0 Å, so that form isn't a level layer.", "r²SCAN+rVV10": -0.3, "PBEsol": -0.49, "rev-vdW-DF2": -0.22, "HSE06+D3(BJ)": -0.12}], "agreement": {"margin": 0.05, "all methods": {"on_each_member's_sign": {"agree": 14, "disagree": 2, "too_close_to_tell": 5}, "on_each_pair's_order": {"agree": 133, "disagree": 51, "too_close_to_tell": 26}}, "HSE06+D3(BJ) against r²SCAN+rVV10": {"on_each_member's_sign": {"agree": 20, "disagree": 0, "too_close_to_tell": 1}, "on_each_pair's_order": {"agree": 158, "disagree": 21, "too_close_to_tell": 31}, "mean_difference": 0.06, "mean_absolute_difference_as_percent_of_the_mean_size": 45.5, "mean_absolute_difference_in_changes_between_members_as_percent_of_their_mean_size": 54.5}, "PBEsol against r²SCAN+rVV10": {"on_each_member's_sign": {"agree": 15, "disagree": 2, "too_close_to_tell": 3}, "on_each_pair's_order": {"agree": 147, "disagree": 15, "too_close_to_tell": 28}, "mean_difference": -0.123, "mean_absolute_difference_as_percent_of_the_mean_size": 53.2, "mean_absolute_difference_in_changes_between_members_as_percent_of_their_mean_size": 46.4}, "rev-vdW-DF2 against r²SCAN+rVV10": {"on_each_member's_sign": {"agree": 14, "disagree": 1, "too_close_to_tell": 4}, "on_each_pair's_order": {"agree": 131, "disagree": 16, "too_close_to_tell": 24}, "mean_difference": -0.0542, "mean_absolute_difference_as_percent_of_the_mean_size": 42.8, "mean_absolute_difference_in_changes_between_members_as_percent_of_their_mean_size": 48.8}}}, {"quantity": "binding per atom, against lone adatoms, in eV", "methods_and_checks": ["Slab DFT in our DFT code, on the lowest flat and heaped clusters that a search with learned potentials and DFT found. Each semilocal method relaxed those, and any hybrid's or VASP's values are single points. A positive binding is a gain. One that breaks or much stretches a bond of the slab counts as reacted, and is used only where no other was found, or where most clusters react. A cluster is heaped if an atom sits on top of others, or stands over 1.2 Å above one and clearly further from the slab, so an upright one counts. Any other is called flat, and can be tilted, puckered or even three-dimensional. Either may be a saddle. This method missed our own marks against measurements. In r²SCAN+rVV10, dimers' binding on metals had a median error of 47% (0.09 eV; always guessing the measured median gives 34%), too strong in 6 of 14, with the right sign in 10 of 11 changes over 0.1 eV. Lone atoms' binding, nearly all on metals, had a median error of 26% (0.53 eV; always guessing the measured median gives 15%), too strong in 21 of 26, with the right sign in 48 of 62 changes over 0.1 eV. Whether the flat cluster of six is the lower gave the observed wetting in 50 of 59 pairs, and wrongly said 'wets' in 9 and 'does not wet' in 0, while guessing that metals alone are wetted gets 50. No nitride, silica or passivated face was among these. The search can miss a form's lowest cluster, and the slab, its mesh or a sheet's cell can be too small. A search of twice the effort from another seed, on 25 random pairs whose surface mostly stays intact, ended over 0.1 eV lower for 8 of 129 structures and as much higher for 1 (by at most 1.2 eV, or 11% of that one's binding against free atoms). It found 6 forms that the first hadn't, and missed 3. With a denser mesh (and a metal one layer thicker) or a wider sheet, the binding per atom of 12 clusters of four against free atoms moved by at most 0.09 eV (2%). Heaped less flat moved by at most 0.11 eV (10% of its mean size), but for one case whose new search missed the lowest heap, by 2.0 eV."], "members": [{"member": "Ag", "r²SCAN+rVV10": 0.87, "PBEsol": 0.92, "rev-vdW-DF2": 0.79, "HSE06+D3(BJ)": 0.86}, {"member": "Au", "note": "Its own record lists doubts.", "r²SCAN+rVV10": 1.03, "PBEsol": 1.15, "rev-vdW-DF2": 0.99, "HSE06+D3(BJ)": 1.04}, {"member": "Bi", "r²SCAN+rVV10": 0.9, "PBEsol": 1.12, "rev-vdW-DF2": 0.93, "HSE06+D3(BJ)": 1.0}, {"member": "Co", "note": "Its flat form's atoms differ in height by 0.9 Å, so that form isn't a level layer. A reacted structure lies 0.5 eV lower in r²SCAN+rVV10. In PBEsol and rev-vdW-DF2 its lone adatom is another, from a wider search. Its own record lists doubts.", "r²SCAN+rVV10": 0.69, "PBEsol": 0.79, "rev-vdW-DF2": 0.79, "HSE06+D3(BJ)": 0.41}, {"member": "Cu", "note": "Its flat form's atoms differ in height by 1.0 Å, so that form isn't a level layer.", "r²SCAN+rVV10": 0.8, "PBEsol": 0.91, "rev-vdW-DF2": 0.77, "HSE06+D3(BJ)": 0.78}, {"member": "Fe", "note": "Its flat form's atoms differ in height by 1.0 Å, so that form isn't a level layer. In PBEsol and rev-vdW-DF2 its lone adatom is another, from a wider search. Its own record lists doubts.", "r²SCAN+rVV10": 0.59, "PBEsol": 0.73, "rev-vdW-DF2": 0.71, "HSE06+D3(BJ)": 0.24}, {"member": "In", "note": "Its own record lists doubts.", "r²SCAN+rVV10": 0.1, "PBEsol": -0.09, "rev-vdW-DF2": -0.15, "HSE06+D3(BJ)": 0.32}, {"member": "Ir", "note": "Its flat form's atoms differ in height by 1.2 Å, so that form isn't a level layer. A reacted structure lies 0.8 eV lower in r²SCAN+rVV10. Its own record lists doubts.", "r²SCAN+rVV10": 2.07, "PBEsol": 2.39, "rev-vdW-DF2": 2.16, "HSE06+D3(BJ)": 1.85}, {"member": "Mg", "note": "Its flat form's atoms differ in height by 1.4 Å, so that form isn't a level layer. A reacted structure lies 1.2 eV lower in r²SCAN+rVV10. Its own record lists doubts.", "r²SCAN+rVV10": -0.13, "PBEsol": -0.2, "rev-vdW-DF2": -0.3, "HSE06+D3(BJ)": -0.02}, {"member": "Mn", "note": "Its flat form's atoms differ in height by 1.1 Å, so that form isn't a level layer. A reacted structure lies 0.5 eV lower in r²SCAN+rVV10. Its own record lists doubts.", "r²SCAN+rVV10": 0.19, "PBEsol": 0.24, "rev-vdW-DF2": 0.1, "HSE06+D3(BJ)": 0.2}, {"member": "Nb", "note": "Its flat form's atoms differ in height by 1.1 Å, so that form isn't a level layer. A reacted structure lies 3.2 eV lower in r²SCAN+rVV10. Its own record lists doubts.", "r²SCAN+rVV10": 1.39, "PBEsol": 1.7, "rev-vdW-DF2": 1.45, "HSE06+D3(BJ)": 1.44}, {"member": "Ni", "note": "Its flat form's atoms differ in height by 0.9 Å, so that form isn't a level layer. Its own record lists doubts.", "r²SCAN+rVV10": 0.71, "PBEsol": 0.87, "rev-vdW-DF2": 0.79, "HSE06+D3(BJ)": 0.54}, {"member": "Pd", "note": "Its flat form's atoms differ in height by 1.4 Å, so that form isn't a level layer. Its own record lists doubts.", "r²SCAN+rVV10": 0.81, "PBEsol": 0.88, "rev-vdW-DF2": 0.71, "HSE06+D3(BJ)": 0.63}, {"member": "Pt", "note": "Its flat form's atoms differ in height by 1.1 Å, so that form isn't a level layer. Its own record lists doubts.", "r²SCAN+rVV10": 1.24, "PBEsol": 1.35, "rev-vdW-DF2": 1.17, "HSE06+D3(BJ)": 1.11}, {"member": "Re", "note": "A reacted structure lies 2.9 eV lower in r²SCAN+rVV10. Its own record lists doubts.", "r²SCAN+rVV10": 2.65, "PBEsol": 3.58, "rev-vdW-DF2": 3.26, "HSE06+D3(BJ)": 2.26}, {"member": "Rh", "note": "Its flat form's atoms differ in height by 1.2 Å, so that form isn't a level layer. Its own record lists doubts.", "r²SCAN+rVV10": 1.27, "PBEsol": 1.56, "rev-vdW-DF2": 1.38, "HSE06+D3(BJ)": 1.08}, {"member": "Ru", "note": "In PBEsol its lone adatom is another, from a wider search. Its own record lists doubts.", "r²SCAN+rVV10": 1.62, "PBEsol": 2.3, "rev-vdW-DF2": 2.08, "HSE06+D3(BJ)": 1.38}, {"member": "Sb", "note": "Its flat form's atoms differ in height by 1.0 Å, so that form isn't a level layer.", "r²SCAN+rVV10": 0.97, "PBEsol": 1.12, "rev-vdW-DF2": 0.96, "HSE06+D3(BJ)": 1.05}, {"member": "Sn", "note": "Its own record lists doubts.", "r²SCAN+rVV10": 0.84, "PBEsol": 0.78, "rev-vdW-DF2": 0.63, "HSE06+D3(BJ)": 0.95}, {"member": "W", "note": "A reacted structure lies 1.9 eV lower in r²SCAN+rVV10. Its own record lists doubts.", "r²SCAN+rVV10": 2.44, "PBEsol": 3.23, "rev-vdW-DF2": 2.9, "HSE06+D3(BJ)": 2.18}, {"member": "Zn", "note": "Its flat form's atoms differ in height by 1.0 Å, so that form isn't a level layer.", "r²SCAN+rVV10": 0.07, "PBEsol": 0.15, "rev-vdW-DF2": -0.02, "HSE06+D3(BJ)": 0.01}], "agreement": {"margin": 0.04, "all methods": {"on_each_member's_sign": {"agree": 18, "disagree": 1, "too_close_to_tell": 2}, "on_each_pair's_order": {"agree": 180, "disagree": 12, "too_close_to_tell": 18}}, "PBEsol against r²SCAN+rVV10": {"on_each_member's_sign": {"agree": 20, "disagree": 1}, "on_each_pair's_order": {"agree": 193, "disagree": 1, "too_close_to_tell": 16}, "mean_difference": 0.208, "mean_absolute_difference_as_percent_of_the_mean_size": 23.4, "mean_absolute_difference_in_changes_between_members_as_percent_of_their_mean_size": 35.3}, "rev-vdW-DF2 against r²SCAN+rVV10": {"on_each_member's_sign": {"agree": 19, "disagree": 1, "too_close_to_tell": 1}, "on_each_pair's_order": {"agree": 189, "disagree": 5, "too_close_to_tell": 16}, "mean_difference": 0.0467, "mean_absolute_difference_as_percent_of_the_mean_size": 15.2, "mean_absolute_difference_in_changes_between_members_as_percent_of_their_mean_size": 28.8}, "HSE06+D3(BJ) against r²SCAN+rVV10": {"on_each_member's_sign": {"agree": 19, "disagree": 0, "too_close_to_tell": 2}, "on_each_pair's_order": {"agree": 193, "disagree": 3, "too_close_to_tell": 14}, "mean_difference": -0.0862, "mean_absolute_difference_as_percent_of_the_mean_size": 14.9, "mean_absolute_difference_in_changes_between_members_as_percent_of_their_mean_size": 24.4}}}, {"quantity": "energy per atom over the bulk metal, in eV", "methods_and_checks": ["Slab DFT in our DFT code, on the lowest flat and heaped clusters that a search with learned potentials and DFT found. Each semilocal method relaxed those, and any hybrid's or VASP's values are single points. A positive binding is a gain. One that breaks or much stretches a bond of the slab counts as reacted, and is used only where no other was found, or where most clusters react. A cluster is heaped if an atom sits on top of others, or stands over 1.2 Å above one and clearly further from the slab, so an upright one counts. Any other is called flat, and can be tilted, puckered or even three-dimensional. Either may be a saddle. This method missed our own marks against measurements. In r²SCAN+rVV10, dimers' binding on metals had a median error of 47% (0.09 eV; always guessing the measured median gives 34%), too strong in 6 of 14, with the right sign in 10 of 11 changes over 0.1 eV. Lone atoms' binding, nearly all on metals, had a median error of 26% (0.53 eV; always guessing the measured median gives 15%), too strong in 21 of 26, with the right sign in 48 of 62 changes over 0.1 eV. Whether the flat cluster of six is the lower gave the observed wetting in 50 of 59 pairs, and wrongly said 'wets' in 9 and 'does not wet' in 0, while guessing that metals alone are wetted gets 50. No nitride, silica or passivated face was among these. The search can miss a form's lowest cluster, and the slab, its mesh or a sheet's cell can be too small. A search of twice the effort from another seed, on 25 random pairs whose surface mostly stays intact, ended over 0.1 eV lower for 8 of 129 structures and as much higher for 1 (by at most 1.2 eV, or 11% of that one's binding against free atoms). It found 6 forms that the first hadn't, and missed 3. With a denser mesh (and a metal one layer thicker) or a wider sheet, the binding per atom of 12 clusters of four against free atoms moved by at most 0.09 eV (2%). Heaped less flat moved by at most 0.11 eV (10% of its mean size), but for one case whose new search missed the lowest heap, by 2.0 eV."], "members": [{"member": "Ag", "r²SCAN+rVV10": 0.94, "PBEsol": 0.98, "rev-vdW-DF2": 0.83}, {"member": "Au", "note": "Its own record lists doubts.", "r²SCAN+rVV10": 1.02, "PBEsol": 1.05, "rev-vdW-DF2": 0.9}, {"member": "Co", "note": "Its flat form's atoms differ in height by 0.9 Å, so that form isn't a level layer. A reacted structure lies 0.5 eV lower in r²SCAN+rVV10. In PBEsol and rev-vdW-DF2 its lone adatom is another, from a wider search. Its own record lists doubts.", "r²SCAN+rVV10": 1.72, "PBEsol": 2.0, "rev-vdW-DF2": 1.8}, {"member": "Cu", "note": "Its flat form's atoms differ in height by 1.0 Å, so that form isn't a level layer.", "r²SCAN+rVV10": 1.23, "PBEsol": 1.24, "rev-vdW-DF2": 1.04}, {"member": "Fe", "note": "Its flat form's atoms differ in height by 1.0 Å, so that form isn't a level layer. In PBEsol and rev-vdW-DF2 its lone adatom is another, from a wider search. Its own record lists doubts.", "r²SCAN+rVV10": 1.66, "PBEsol": 1.9, "rev-vdW-DF2": 1.69}, {"member": "Ir", "note": "Its flat form's atoms differ in height by 1.2 Å, so that form isn't a level layer. A reacted structure lies 0.8 eV lower in r²SCAN+rVV10. Its own record lists doubts.", "r²SCAN+rVV10": 2.75, "PBEsol": 2.92, "rev-vdW-DF2": 2.68}, {"member": "Mg", "note": "Its flat form's atoms differ in height by 1.4 Å, so that form isn't a level layer. A reacted structure lies 1.2 eV lower in r²SCAN+rVV10. Its own record lists doubts.", "r²SCAN+rVV10": -0.09, "PBEsol": -0.06, "rev-vdW-DF2": -0.29}, {"member": "Nb", "note": "Its flat form's atoms differ in height by 1.1 Å, so that form isn't a level layer. A reacted structure lies 3.2 eV lower in r²SCAN+rVV10. Its own record lists doubts.", "r²SCAN+rVV10": 1.94, "PBEsol": 2.08, "rev-vdW-DF2": 1.88}, {"member": "Ni", "note": "Its flat form's atoms differ in height by 0.9 Å, so that form isn't a level layer. Its own record lists doubts.", "r²SCAN+rVV10": 1.58, "PBEsol": 1.74, "rev-vdW-DF2": 1.55}, {"member": "Pd", "note": "Its flat form's atoms differ in height by 1.4 Å, so that form isn't a level layer. Its own record lists doubts.", "r²SCAN+rVV10": 1.41, "PBEsol": 1.5, "rev-vdW-DF2": 1.35}, {"member": "Pt", "note": "Its flat form's atoms differ in height by 1.1 Å, so that form isn't a level layer. Its own record lists doubts.", "r²SCAN+rVV10": 1.78, "PBEsol": 1.9, "rev-vdW-DF2": 1.71}, {"member": "Re", "note": "A reacted structure lies 2.9 eV lower in r²SCAN+rVV10. Its own record lists doubts.", "r²SCAN+rVV10": 3.15, "PBEsol": 3.15, "rev-vdW-DF2": 2.93}, {"member": "Rh", "note": "Its flat form's atoms differ in height by 1.2 Å, so that form isn't a level layer. Its own record lists doubts.", "r²SCAN+rVV10": 2.17, "PBEsol": 2.36, "rev-vdW-DF2": 2.19}, {"member": "Ru", "note": "In PBEsol its lone adatom is another, from a wider search. Its own record lists doubts.", "r²SCAN+rVV10": 2.7, "PBEsol": 2.89, "rev-vdW-DF2": 2.7}, {"member": "W", "note": "A reacted structure lies 1.9 eV lower in r²SCAN+rVV10. Its own record lists doubts.", "r²SCAN+rVV10": 3.18, "PBEsol": 3.05, "rev-vdW-DF2": 2.86}, {"member": "Zn", "note": "Its flat form's atoms differ in height by 1.0 Å, so that form isn't a level layer.", "r²SCAN+rVV10": 0.53, "PBEsol": 0.52, "rev-vdW-DF2": 0.33}], "agreement": {"margin": 0.04, "all methods": {"on_each_member's_sign": {"agree": 16, "disagree": 0}, "on_each_pair's_order": {"agree": 116, "disagree": 1, "too_close_to_tell": 3}}, "PBEsol against r²SCAN+rVV10": {"on_each_member's_sign": {"agree": 16, "disagree": 0}, "on_each_pair's_order": {"agree": 116, "disagree": 1, "too_close_to_tell": 3}, "mean_difference": 0.0969, "mean_absolute_difference_as_percent_of_the_mean_size": 6.6, "mean_absolute_difference_in_changes_between_members_as_percent_of_their_mean_size": 11.8}, "rev-vdW-DF2 against r²SCAN+rVV10": {"on_each_member's_sign": {"agree": 16, "disagree": 0}, "on_each_pair's_order": {"agree": 116, "disagree": 1, "too_close_to_tell": 3}, "mean_difference": -0.095, "mean_absolute_difference_as_percent_of_the_mean_size": 6.4, "mean_absolute_difference_in_changes_between_members_as_percent_of_their_mean_size": 11.7}}}]}